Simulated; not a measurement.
{"material": "amorphous Sr₄₉Si₄₁Y₁₀ oxide", "family": "silicate, aluminate and oxynitride glasses", "design": {"Al": 0, "Mg": 0, "Sr": 49, "La": 0, "Y": 10, "Sc": 0, "Ta": 0, "Ti": 0, "nitrogen": 0}, "nominal_atomic_percent": {"Sr": 19.92, "Si": 16.67, "Y": 4.07, "O": 59.35}, "method": "One small cell of this glass, which a learned potential quenched from the melt. r²SCAN in the DFT code relaxed the atoms without spin, in a cell whose volume the potential had set, and HSE06 was run on the result. A gap lies between a cell's highest filled and lowest empty levels at Γ, so tail and defect states count. The formation energy is from the elements' crystals and O₂ and N₂ molecules, with no correction. The quench is many orders of magnitude faster than any real melt's, and the glass has no hydrogen or pores, so a deposited film may be denser or lighter. This composition may crystallise or unmix when it is really melted.", "check_against_measurements": "None of these values has been checked against measurements.", "atoms_in_the_cell": {"O": 47, "Si": 14, "Sr": 16, "Y": 2}, "shows_crystalline_order": false, "formation_energy_ev_per_atom": -3.218, "r2scan_gap_ev": 4.176, "hse06_gap_ev": 5.244, "relaxation": {"converged": true, "steps": 6, "energy_change_ev": -0.103, "largest_force_left_ev_per_angstrom": 0.063}, "structure_from_the_learned_potential": {"cubic_cell_side_angstrom": 10.649, "positions_angstrom": {"O": [[5.012, 9.324, 5.56], [9.243, 7.947, 10.581], [10.182, 4.952, 8.437], [3.667, 5.661, 3.379], [2.481, 5.193, 9.396], [4.787, 10.342, 1.067], [1.484, 1.45, 1.036], [3.042, 3.856, 1.496], [9.527, 4.921, 3.154], [6.876, 8.725, 1.185], [7.326, 8.638, 4.378], [0.101, 4.228, 0.81], [2.021, 7.196, 7.726], [1.708, 9.471, 0.996], [8.091, 2.749, 2.92], [7.041, 4.842, 4.205], [1.427, 8.83, 4.603], [3.777, 1.83, 10.101], [5.922, 4.297, 6.913], [1.288, 4.396, 3.33], [0.309, 9.391, 9.206], [7.047, 5.557, 8.987], [10.604, 3.854, 6.046], [7.506, 5.144, 1.559], [5.171, 1.18, 6.461], [5.398, 9.782, 8.187], [9.885, 10.493, 0.767], [1.101, 0.818, 5.33], [3.55, 2.962, 3.893], [4.399, 7.737, 0.691], [1.045, 2.681, 8.277], [8.27, 10.119, 9.499], [3.047, 10.438, 7.224], [5.081, 8.538, 3.107], [6.67, 1.94, 9.79], [6.182, 0.297, 3.602], [8.714, 9.629, 6.477], [8.98, 2.76, 7.848], [2.925, 4.977, 6.615], [0.37, 0.098, 3.002], [2.953, 0.042, 3.47], [7.133, 7.377, 6.675], [5.456, 2.646, 1.269], [0.548, 6.595, 1.958], [5.072, 4.015, 9.585], [9.4, 7.244, 5.377], [4.593, 6.207, 8.185]], "Si": [[2.945, 4.237, 3.078], [5.69, 4.952, 8.361], [4.631, 10.332, 6.859], [1.541, 10.403, 4.174], [5.259, 2.514, 10.287], [8.188, 8.267, 5.799], [5.306, 8.847, 1.457], [0.749, 0.037, 1.389], [7.944, 4.374, 2.926], [2.939, 5.867, 7.982], [5.911, 9.493, 4.196], [10.425, 3.506, 7.651], [9.606, 9.47, 10.092], [0.228, 5.05, 2.192]], "Sr": [[2.779, 2.301, 6.477], [6.89, 8.069, 9.131], [8.273, 5.186, 6.552], [0.624, 9.505, 6.881], [7.313, 0.657, 1.256], [0.588, 6.793, 9.836], [7.456, 0.811, 7.762], [8.479, 3.96, 10.106], [10.311, 2.404, 4.11], [2.58, 7.921, 2.589], [5.952, 2.542, 4.588], [3.249, 9.874, 9.677], [5.083, 5.375, 1.105], [8.677, 7.501, 2.291], [5.109, 6.258, 5.447], [0.951, 6.129, 5.521]], "Y": [[1.861, 3.253, 10.279], [3.655, 1.431, 1.948]]}}, "structure_relaxed_by_dft": {"cubic_cell_side_angstrom": 10.649, "positions_angstrom": {"O": [[5.012, 9.347, 5.564], [9.257, 7.929, 10.628], [10.151, 4.967, 8.429], [3.645, 5.654, 3.396], [2.449, 5.161, 9.358], [4.816, 10.344, 1.039], [1.521, 1.397, 1.031], [3.065, 3.869, 1.494], [9.537, 4.91, 3.163], [6.912, 8.757, 1.22], [7.316, 8.685, 4.368], [0.117, 4.221, 0.819], [1.99, 7.181, 7.715], [1.698, 9.417, 1.0], [8.088, 2.745, 2.944], [7.059, 4.839, 4.219], [1.425, 8.83, 4.608], [3.793, 1.818, 10.093], [5.911, 4.33, 6.889], [1.301, 4.333, 3.336], [0.286, 9.331, 9.209], [7.021, 5.561, 8.982], [10.621, 3.867, 6.055], [7.509, 5.127, 1.571], [5.177, 1.185, 6.473], [5.387, 9.778, 8.19], [9.898, 10.489, 0.757], [1.099, 0.806, 5.322], [3.563, 2.955, 3.891], [4.452, 7.748, 0.668], [1.02, 2.708, 8.305], [8.26, 10.09, 9.517], [3.043, 10.446, 7.218], [5.061, 8.573, 3.092], [6.68, 1.955, 9.769], [6.13, 0.346, 3.6], [8.709, 9.632, 6.482], [8.976, 2.769, 7.807], [2.895, 4.982, 6.592], [0.357, 0.075, 3.002], [2.936, 0.02, 3.447], [7.127, 7.389, 6.655], [5.475, 2.653, 1.255], [0.592, 6.572, 2.015], [5.055, 4.007, 9.563], [9.391, 7.265, 5.356], [4.561, 6.204, 8.18]], "Si": [[2.959, 4.222, 3.078], [5.666, 4.961, 8.347], [4.626, 10.347, 6.876], [1.534, 10.391, 4.174], [5.269, 2.513, 10.281], [8.183, 8.285, 5.786], [5.334, 8.857, 1.449], [0.759, 10.649, 1.393], [7.946, 4.368, 2.936], [2.91, 5.86, 7.959], [5.884, 9.53, 4.188], [10.412, 3.53, 7.653], [9.6, 9.44, 10.107], [0.244, 5.028, 2.213]], "Sr": [[2.751, 2.295, 6.482], [6.868, 8.081, 9.127], [8.263, 5.222, 6.558], [0.63, 9.498, 6.893], [7.318, 0.667, 1.24], [0.581, 6.778, 9.838], [7.483, 0.801, 7.774], [8.474, 3.962, 10.082], [10.319, 2.384, 4.119], [2.606, 7.945, 2.609], [5.944, 2.556, 4.644], [3.241, 9.866, 9.665], [5.09, 5.387, 1.077], [8.734, 7.552, 2.343], [5.123, 6.313, 5.458], [0.938, 6.134, 5.479]], "Y": [[1.884, 3.24, 10.285], [3.684, 1.408, 1.958]]}}, "run_times": ["a learned potential's quench at 7 K/ps in LAMMPS, 4 melts to a run, 4 runs (401 atoms): 2,297 to 4,951 s each on 4 vCPUs (AMD EPYC, Intel Xeon).", "a learned potential's quench of 6 small cells in LAMMPS (81 atoms): 337 s on 4 vCPUs (AMD EPYC).", "r²SCAN relaxation, 6 runs (79 to 81 atoms): 30 to 69 s each on 16 vCPUs (AMD EPYC, Intel Xeon).", "r²SCAN single point, 6 runs (79 to 81 atoms): 7 to 24 s each on 16 vCPUs (AMD EPYC, Intel Xeon).", "HSE06 single point, 6 runs (79 to 81 atoms): 25 to 35 s each on 16 vCPUs (Intel Xeon)."]}